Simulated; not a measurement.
{"formula": "Rb2XeF8", "space_group": "Imm2", "property": "effective masses", "method": {"name": "r²SCAN without spin–orbit coupling or phonons, as the bare bands' conductivity masses, averaged over each edge's carriers at 300 K", "program": "The DFT code and BoltzTraP2 26.3.1"}, "notes": ["A carrier's mass is the harmonic mean over directions.", "The distance to the next band is the least at one k-point, among the states within 0.1 eV of the edge.", "Spin–orbit coupling on its heavy atoms can change the masses markedly.", "Values are capped at 50 mₑ. A heavier mass is only rough, and the interpolation's noise can make it far too light.", "Coordinates of k are in the reciprocal axes of the conventional cell.", "The remaining notes are on the crystal's structure and ground state.", "The gap of a halide in r²SCAN is typically 25 to 35% too narrow, by our tests.", "With spin–orbit coupling a gap in r²SCAN is usually too narrow, so it needn't be nearer the real one than the gap without."], "caution": "Some of these results are doubtful; see the notes after them.", "values": {"electron_mass_mₑ": 5.3, "electron_masses_by_direction_mₑ": {"along a": 2.2, "along b": 11, "along c": "over 50"}, "electron_density_of_states_mass_mₑ": 8.4, "effective_density_of_conduction_states_at_300_K_per_cm3": 6.1e+20, "conduction_bottom_at": "zone-boundary point k = (0, 1, 0)", "distance_to_the_next_conduction_band_eV": 0.92, "hole_mass_mₑ": 8.9, "hole_masses_by_direction_mₑ": {"along a": 3.6, "along c": 32, "along b": 38}, "hole_density_of_states_mass_mₑ": 15, "effective_density_of_valence_states_at_300_K_per_cm3": 1.5e+21, "valence_top_at": "zone-boundary point k = (0.5, 0, 0.5)", "distance_to_the_next_valence_band_eV": 0.51}, "structure": {"cell": {"a": 6.086, "b": 12.268, "c": 5.153}, "sites": [["Rb", "4d", 0, 0.3201, 0], ["Xe", "2a", 0, 0, 0.1249], ["F", "4c", 0.2725, 0, 0.3462], ["F", "4d", 0, 0.1434, 0.3381], ["F", "8e", 0.2036, 0.1013, 0.9203]], "relaxed_in": "r²SCAN", "starting_structure": "a guess, made by putting other elements into another crystal's structure, and relaxing or resizing it with learned potentials"}, "ground_state": {"method": "r²SCAN", "program": "dft", "energy_above_hull_meV_per_atom": 0, "magnetic_order": "none"}, "notes_on_the_results": {"notes": ["Electrons, whose edge lies at the zone-boundary point k = (0, 1, 0): 2.20 mₑ along a, 10.9 along b and 50 along c, with a harmonic mean of 5.30. Their density-of-states mass, with all bands and valleys, is 8.36 mₑ. At the edge's own wavevector, the next band lies 0.94 eV higher. Among the states within 0.1 eV of the edge, that vertical distance falls to about 0.92 eV."], "on_the_method": {"known_error": "We have no test on bands as narrow as its electrons' and holes', whose masses depend strongly on the functional, and whose real carriers often hop as small polarons."}}, "run_times": {"this_property": ["r²SCAN single point with band energies, 2 runs (11 atoms, 48 k-points): 8 s (bands at 1 k-point) and 11 s (bands at 54 k-points) on 4 vCPUs (AMD EPYC).", "r²SCAN single point with band energies, 3 runs (11 atoms, 48 k-points): from 12 s (bands at 284 k-points) to 17 s (bands at 320 k-points) on 16 vCPUs (AMD EPYC), summing to 41 s.", "BoltzTraP2, band interpolation and Boltzmann transport (11 atoms, 2 bands, 298 irreducible k-points): 3 s on 4 vCPUs (Intel Xeon).", "Together these used 12 vCPU-minutes."]}}